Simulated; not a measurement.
{"formula": "Sc5Ni9Si7", "space_group": "P-6", "property": "Bader charges", "method": {"name": "r²SCAN, with Bader's analysis of the density", "program": "our DFT code", "known_error": "In our tests on over 100 crystals, our DFT code's and VASP's mean charges of an element differed by 0.01 e in the median, and by about 0.3 e at most, in perchlorates, where our DFT code's match a calculation with all the electrons."}, "notes": ["Sites are numbered by element in the order of the structure's list, and are given only where an element's atoms differ by 0.05 e or more.", "A Bader charge is not an oxidation state: in a salt it's usually smaller, and in an alloy it also counts how the atoms share the space.", "Our own script averages the atoms' charges, and gives any maximum of the density on a bond between two like atoms of a non-metal or metalloid to those atoms.", "Electrons between the atoms, as in an electride, count as an atom's unless the density has a maximum there."], "values": {"mean_charges_e": {"Sc": 1.57, "Ni": -0.59, "Si": -0.36}, "charges_of_unlike_sites_e": {"Sc1": 1.62, "Sc2": 1.62, "Sc3": 1.54, "Ni1": -0.59, "Ni2": -0.56, "Ni3": -0.64, "Si1": -1.08, "Si2": -0.19, "Si3": -0.29}, "mean_basin_volumes_Å3": {"Sc": 10.3, "Ni": 13.9, "Si": 15.6}}, "structure": {"cell": {"a": 9.355, "c": 3.766}, "sites": [["Sc", "1a", 0, 0, 0], ["Sc", "1d", "1/3", "2/3", 0.5], ["Sc", "3j", 0.4351, 0.2127, 0], ["Ni", "3j", 0.1129, 0.7342, 0], ["Ni", "3k", 0.0313, 0.2779, 0.5], ["Ni", "3k", 0.4927, 0.4551, 0.5], ["Si", "1f", "2/3", "1/3", 0.5], ["Si", "3j", 0.0911, 0.4781, 0], ["Si", "3k", 0.2337, 0.2187, 0.5]], "relaxed_in": "r²SCAN", "starting_structure": "a guess, made by putting other elements into another crystal's structure, and relaxing or resizing it with learned potentials"}, "ground_state": {"method": "r²SCAN", "program": "our DFT code", "energy_above_hull_meV_per_atom": 11, "magnetic_order": "none"}, "run_times": {"this_property": ["Our DFT code, r²SCAN single point with Bader charges (21 atoms, 351 k-points): 38 s on 16 vCPUs (AMD EPYC)."]}}